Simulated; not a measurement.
{"subject": "A substitution in water: the Si–O bond of SiH(GeH₃)₂–OH, attacked in water by water, with 3 further water molecules", "context": "The cluster is a free molecule that stands for one site of SiGe, with no lattice to hold it. The etchant is met in rinses and every aqueous bath. Clusters and etchants are crossed systematically, so this needn't be a workable etch, and one step's rate isn't a film's etch rate.", "cluster_smiles": "[GeH3][SiH:1]([GeH3])[OH:2]", "etchant_smiles": "[OH2:3]", "numbered_atoms": "1 is the centre, 2 leaves it, and 3 or an atom like it attacks. Protons on N, O, S and halogens are free to move, so the names are of the starting forms.", "total_charge": 0, "method": {"search": "A learned potential (OrbMol-v2), with a correction for the solvent that we fitted to DFT, searched at random for the complexes, intermediates and saddles, with protons passing directly or by way of the other molecules. It kept only paths on which the named etchant breaks the named bond, though a water may bind the centre too, and which leave the cluster's other bonds whole. So an attack by another of the molecules, on another bond or on a capping group may be faster. Most of that search ran on a quicker network that we taught to copy the potential, which then refined the lowest. All structures are closed shells, so no path by way of radicals, or of the solid's own electrons and holes, was searched.", "structures_and_vibrations": "B3LYP-D4 in PySCF, in a C-PCM continuum of water with SMD's radii (but at least 2 Å for metals), then converged the lowest candidates, followed each saddle downhill to both its ends by relaxations in short steps, and gave the vibrations, by differences of its forces. Its basis is def2-SVP on H to F, and def2-TZVP on heavier atoms without the main groups' f functions, with diffuse functions on N, chalcogens and halogens. Every structure, vibration and energy here is from DFT or beyond. ", "energies": "Final energies are single points by PySCF, in the def2-TZVPD basis with density fitting, in SMD's continuum of water at 25 °C, with SMD18's radii for Br and I and at least 2 Å for each metal. Elements past Kr have def2's scalar-relativistic core potentials, and there is no other relativity, no spin–orbit coupling and no counterpoise correction. The second continuum is C-PCM, with 1.2 times the van der Waals radii (1.32 Å for H, and at least 2.4 Å for metals) and no surface tensions. The values in a vacuum are on the same structures. There most ions with two or more negative charges don't bind their last electrons, which only the basis holds in.", "charges_and_bond_orders": "Charges, Wiberg's bond orders (both in intrinsic atomic orbitals) and frontier levels are ωB97M-V's in SMD. Atoms are numbered by their lines in that point's own structure, and angles are in degrees.", "free_energies": "A free energy adds to each method's energy the zero-point and thermal terms of a rigid rotor and harmonic oscillator, with Grimme's free-rotor entropy for soft modes, at 1 mol/L. Each state is the lowest arrangement that was found for it, with no symmetry number or entropy of conformers, so values are for one bond. Changes of conformer and of hydrogen bonds, the moves of protons away from an intermediate's centre or within the reactants' and products' complexes, and a metal's uptake of water are all taken to be fast.", "barriers_and_rates": "The barrier is the largest rise in free energy along the path, from the separate reactants, their complex, or any intermediate that is reached before that rise's top. B3LYP-D4, with estimated thermal terms, judges which minima off the path are so reached. But where such a minimum seemed deep enough to raise the barrier, and its way in lay within about 30 kJ/mol of that top, ωB97M-V at 25 °C settles it for all methods. Every method's barrier is along the path that is lowest by ωB97M-V, which needn't be its own lowest. Rates are Eyring's, with no tunnelling or recrossing. The continuum is that of pure water at 25 °C at every temperature, which is a rough stand-in for a hot or concentrated bath, and its own entropy is counted in the energy. Bringing molecules together costs a gas's entropy here, so a barrier from the separate reactants probably grows too fast with temperature, by roughly 15 kJ/mol in 100 K, and these rates give no reliable activation energy."}, "known_errors": "These calculations missed their check against measurements, in every method. On 31 measured rates of molecules in water, ωB97M-V's barriers are 13 kJ/mol (17%) off on average, which is over a hundredfold in rate. It orders 49 of 53 clearly different pairs of molecules' rates rightly, but its differences are about as far off as the measured ones are large. Against 19 etch rates of Si, Ge and their compounds, each taken as one site's barrier, it's 27 kJ/mol (30%) off, and orders only 16 of 21 clear pairs rightly, so it doesn't predict selectivities. Its 22 activation energies are 30 kJ/mol (51%) too low on average. No molecule tested an oxidation, fluoride's attack on Si, or any bond of Si or Ge but Si–O, and nothing tested HfO₂, ZrO₂, a low-k film or any III–V compound but AlN. For Si–O bonds, ωB97M-V's barriers are 13 kJ/mol (19%) too high on average for four methylsiloxanes with H₃O⁺ and OH⁻, but 30 (30%) too low against six etch rates of silica. In our own tests, three new searches in place of the one, with an earlier and less thorough way of following them up, moved 102 barriers by 4 kJ/mol (6%) on average, 13 of them by over 10, and by at most 26. Converging and vibrating the structures again in a triple-zeta basis on every atom moved 21 smaller cases' barriers by 1.2 kJ/mol (1.4%) on average, and by at most 4. The forces leave out the grid's response. Adding it, on a finer grid, moved 34 structures' free energies by 0.3 kJ/mol on average (0.4% of a typical barrier), and by at most 3.", "separate_reactants": {"about": "The zero of every level is the cluster alone at 1 mol/L, and the etchant together with its waters at 13.8 mol/L, which is pure water's 55.3 shared among such clusters, each in the continuum.", "cluster": {"centre": "Si2", "centre's_charge": 0.78, "centre's_neighbours": [{"atoms": "Si2–O1", "group": "OH, which leaves", "length_ang": 1.675, "bond_order": 0.74, "charge": -0.91, "hydrogen_bonds_accepted": 0}, {"atoms": "Si2–Ge3", "group": "GeH₃", "length_ang": 2.397, "bond_order": 0.95, "charge": 0.18, "angle_from_the_leaving_atom": 112}, {"atoms": "Si2–Ge4", "group": "GeH₃", "length_ang": 2.397, "bond_order": 0.95, "charge": 0.18, "angle_from_the_leaving_atom": 111}, {"atoms": "Si2–H6", "group": "H", "length_ang": 1.485, "bond_order": 0.93, "charge": -0.14, "angle_from_the_leaving_atom": 104}], "highest_filled_eV": -9.087, "lowest_empty_eV": 0.9}, "etchant_with_its_waters": {"molecules": "4 H₂O", "highest_filled_eV": -11.552}}, "mechanism": "associative: the centre takes a new group, and the bond breaks afterwards", "lowest_path_found": [{"point": "the reactants' complex", "molecules": "Ge₂SiH₈O + 4 H₂O", "free_energy_at_25_C_kJ_per_mol": {"ωB97M-V": 13.0, "PBE0-D3(BJ)": 8.1, "r²SCAN-D4": 8.7, "LC-ωPBE-D3(BJ)": 11.0, "ωB97M-V in C-PCM": 20.5}, "energy_without_thermal_terms_by_ωB97M-V_kJ_per_mol": -36.6, "centre": "Si2", "centre's_charge": 0.76, "centre's_neighbours": [{"atoms": "Si2–O4", "group": "OH, which leaves", "length_ang": 1.668, "bond_order": 0.75, "charge": -0.9, "hydrogen_bonds_accepted": 1}, {"atoms": "Si2–Ge1", "group": "GeH₃", "length_ang": 2.396, "bond_order": 0.96, "charge": 0.19, "angle_from_the_leaving_atom": 111}, {"atoms": "Si2–Ge3", "group": "GeH₃", "length_ang": 2.397, "bond_order": 0.95, "charge": 0.18, "angle_from_the_leaving_atom": 111}, {"atoms": "Si2–H12", "group": "H", "length_ang": 1.489, "bond_order": 0.91, "charge": -0.15, "angle_from_the_leaving_atom": 107}]}, {"point": "saddle 1", "what": "Between the two ends of its descents, Si2–O6 forms, H19 moves from O6 to O8 and H24 moves from O8 to O5.", "unstable_mode_per_cm": "413i", "that_mode_mostly_changes": ["O8–H24", "O5–H24"], "free_energy_at_25_C_kJ_per_mol": {"ωB97M-V": 83.4, "PBE0-D3(BJ)": 75.2, "r²SCAN-D4": 67.9, "LC-ωPBE-D3(BJ)": 89.4, "ωB97M-V in C-PCM": 91.0}, "energy_without_thermal_terms_by_ωB97M-V_kJ_per_mol": 40.4, "note": "By ωB97M-V, with the thermal terms, it lies under a neighbouring minimum, and so is no barrier from that side.", "centre": "Si2", "centre's_charge": 1.03, "centre's_neighbours": [{"atoms": "Si2–O4", "group": "OH, which leaves", "length_ang": 1.712, "bond_order": 0.66, "charge": -0.87, "hydrogen_bonds_accepted": 1}, {"atoms": "Si2–Ge1", "group": "GeH₃", "length_ang": 2.678, "bond_order": 0.61, "charge": -0.11, "angle_from_the_leaving_atom": 90}, {"atoms": "Si2–Ge3", "group": "GeH₃", "length_ang": 2.401, "bond_order": 0.91, "charge": 0.13, "angle_from_the_leaving_atom": 123}, {"atoms": "Si2–O6", "group": "OH", "length_ang": 1.778, "bond_order": 0.52, "charge": -0.88, "hydrogen_bonds_accepted": 1, "angle_from_the_leaving_atom": 91}, {"atoms": "Si2–H12", "group": "H", "length_ang": 1.49, "bond_order": 0.85, "charge": -0.2, "angle_from_the_leaving_atom": 117}], "other_changing_bonds": [{"atoms": "O5–H24", "length_ang": 1.164, "bond_order": 0.46}, {"atoms": "O6–H19", "length_ang": 1.541, "bond_order": 0.18}, {"atoms": "O8–H19", "length_ang": 1.025, "bond_order": 0.66}, {"atoms": "O8–H24", "length_ang": 1.259, "bond_order": 0.38}]}, {"point": "intermediate 1", "what": "an adduct", "molecules": "Ge₂SiH₉O₂⁻ + H₃O⁺ + 2 H₂O", "free_energy_at_25_C_kJ_per_mol": {"ωB97M-V": 90.1, "PBE0-D3(BJ)": 82.4, "r²SCAN-D4": 76.9, "LC-ωPBE-D3(BJ)": 96.3, "ωB97M-V in C-PCM": 97.3}, "energy_without_thermal_terms_by_ωB97M-V_kJ_per_mol": 37.8, "centre": "Si2", "centre's_charge": 1.01, "centre's_neighbours": [{"atoms": "Si2–O4", "group": "OH, which leaves", "length_ang": 1.783, "bond_order": 0.5, "charge": -0.91, "hydrogen_bonds_accepted": 1}, {"atoms": "Si2–Ge1", "group": "GeH₃", "length_ang": 2.405, "bond_order": 0.9, "charge": 0.13, "angle_from_the_leaving_atom": 97}, {"atoms": "Si2–Ge3", "group": "GeH₃", "length_ang": 2.623, "bond_order": 0.67, "charge": -0.07, "angle_from_the_leaving_atom": 175}, {"atoms": "Si2–O5", "group": "OH", "length_ang": 1.724, "bond_order": 0.63, "charge": -0.84, "hydrogen_bonds_accepted": 1, "angle_from_the_leaving_atom": 87}, {"atoms": "Si2–H12", "group": "H", "length_ang": 1.496, "bond_order": 0.85, "charge": -0.2, "angle_from_the_leaving_atom": 93}]}, {"point": "saddle 2", "what": "Between the two ends of its descents, Si2–O4 breaks, H20 moves from O6 to O4 and H21 moves from O7 to O6.", "unstable_mode_per_cm": "596i", "that_mode_mostly_changes": ["O7–H21", "O6–H21"], "free_energy_at_25_C_kJ_per_mol": {"ωB97M-V": 85.2, "PBE0-D3(BJ)": 75.3, "r²SCAN-D4": 68.2, "LC-ωPBE-D3(BJ)": 88.8, "ωB97M-V in C-PCM": 91.4}, "energy_without_thermal_terms_by_ωB97M-V_kJ_per_mol": 43.3, "note": "By ωB97M-V, with the thermal terms, it lies under a neighbouring minimum, and so is no barrier from that side.", "centre": "Si2", "centre's_charge": 1.0, "centre's_neighbours": [{"atoms": "Si2–O4", "group": "OH, which leaves", "length_ang": 1.81, "bond_order": 0.47, "charge": -0.88, "hydrogen_bonds_accepted": 1}, {"atoms": "Si2–Ge1", "group": "GeH₃", "length_ang": 2.406, "bond_order": 0.9, "charge": 0.12, "angle_from_the_leaving_atom": 96}, {"atoms": "Si2–Ge3", "group": "GeH₃", "length_ang": 2.601, "bond_order": 0.69, "charge": -0.06, "angle_from_the_leaving_atom": 174}, {"atoms": "Si2–O5", "group": "OH", "length_ang": 1.714, "bond_order": 0.65, "charge": -0.86, "hydrogen_bonds_accepted": 1, "angle_from_the_leaving_atom": 87}, {"atoms": "Si2–H12", "group": "H", "length_ang": 1.496, "bond_order": 0.85, "charge": -0.2, "angle_from_the_leaving_atom": 91}], "other_changing_bonds": [{"atoms": "O4–H20", "length_ang": 1.483, "bond_order": 0.22}, {"atoms": "O6–H20", "length_ang": 1.046, "bond_order": 0.62}, {"atoms": "O6–H21", "length_ang": 1.186, "bond_order": 0.44}, {"atoms": "O7–H21", "length_ang": 1.236, "bond_order": 0.4}]}, {"point": "the products' complex", "molecules": "Ge₂SiH₈O + 4 H₂O", "free_energy_at_25_C_kJ_per_mol": {"ωB97M-V": 12.4, "PBE0-D3(BJ)": 7.6, "r²SCAN-D4": 8.5, "LC-ωPBE-D3(BJ)": 10.4, "ωB97M-V in C-PCM": 19.3}, "energy_without_thermal_terms_by_ωB97M-V_kJ_per_mol": -36.4, "centre": "Si2", "centre's_charge": 0.76, "centre's_neighbours": [{"atoms": "Si2–O4", "group": "OH₂, which leaves", "length_ang": 3.728, "bond_order": 0, "charge": -0.77, "hydrogen_bonds_accepted": 1}, {"atoms": "Si2–Ge1", "group": "GeH₃", "length_ang": 2.396, "bond_order": 0.96, "charge": 0.18}, {"atoms": "Si2–Ge3", "group": "GeH₃", "length_ang": 2.394, "bond_order": 0.96, "charge": 0.19}, {"atoms": "Si2–O7", "group": "OH", "length_ang": 1.667, "bond_order": 0.75, "charge": -0.9, "hydrogen_bonds_accepted": 1}, {"atoms": "Si2–H12", "group": "H", "length_ang": 1.491, "bond_order": 0.9, "charge": -0.16}], "imaginary_modes_counted_as_real_per_cm": ["21i"]}], "barrier": {"at_25_C_kJ_per_mol": {"ωB97M-V": 90.1, "PBE0-D3(BJ)": 82.4, "r²SCAN-D4": 76.9, "LC-ωPBE-D3(BJ)": 96.3, "ωB97M-V in C-PCM": 97.3}, "range_over_the_methods_kJ_per_mol": 20.4, "that_range_as_percent_of_ωB97M-V's_barrier": 23, "by_ωB97M-V_it_runs": "from the separate reactants to intermediate 1", "its_parts_by_ωB97M-V_kJ_per_mol": {"energy_in_a_vacuum": 68.7, "the_continuum": -30.9, "zero_point_energy": 5.8, "thermal_enthalpy": -1.5, "minus_T_times_entropy": 47.9}, "the_same_rise_by_the_structures'_B3LYP-D4_kJ_per_mol": 98.2}, "rates": [{"celsius": 25, "barrier_by_ωB97M-V_kJ_per_mol": 90.1, "log10_of_the_rate_per_second_in_pure_water": {"ωB97M-V": -3.0, "PBE0-D3(BJ)": -1.6, "r²SCAN-D4": -0.7, "LC-ωPBE-D3(BJ)": -4.1, "ωB97M-V in C-PCM": -4.2}}, {"celsius": 80, "barrier_by_ωB97M-V_kJ_per_mol": 99.4, "log10_of_the_rate_per_second_in_pure_water": {"ωB97M-V": -1.8, "PBE0-D3(BJ)": -0.7, "r²SCAN-D4": 0.1, "LC-ωPBE-D3(BJ)": -2.8, "ωB97M-V in C-PCM": -2.9}}, {"celsius": 160, "barrier_by_ωB97M-V_kJ_per_mol": 113.1, "log10_of_the_rate_per_second_in_pure_water": {"ωB97M-V": -0.7, "PBE0-D3(BJ)": 0.2, "r²SCAN-D4": 0.9, "LC-ωPBE-D3(BJ)": -1.4, "ωB97M-V in C-PCM": -1.6}}], "other_saddles_or_held_points": {"about": "These are the structures' own B3LYP-D4 energies, with no thermal terms, above the reactants' complex. None is on the paths above.", "list": [{"between": ["the products' complex", "an adduct"], "is_a_saddle": true, "energy_kJ_per_mol": 88.7, "changing_bonds_ang": ["Si–O 1.90"]}, {"between": ["the reactants' complex", "an adduct"], "is_a_saddle": true, "energy_kJ_per_mol": 96.4, "changing_bonds_ang": ["Ge–Si 2.50", "Si–O 1.88"]}, {"between": ["the reactants' complex", "the products' complex"], "is_a_saddle": true, "energy_kJ_per_mol": 97.7, "changing_bonds_ang": ["O–H 1.24", "O–H 1.53", "O–H 1.03", "O–H 1.18"]}, {"between": ["the products' complex", "an adduct"], "is_a_saddle": true, "energy_kJ_per_mol": 98.3, "changing_bonds_ang": ["O–H 1.54", "O–H 1.54", "O–H 1.03", "O–H 1.25", "O–H 1.03", "O–H 1.17"]}]}, "starts_in_the_search": 10164, "series": ["Si–OH, with H or GeH₃ on the centre, in which what changes is the number of GeH₃ groups on the centre", "SiH(GeH₃)₂–OH with each etchant"], "structures_ang": {"the separate cluster": ["O -0.888 0.195 2.021", "Si 0.234 -0.151 0.826", "Ge 0.859 1.815 -0.393", "Ge -0.575 -1.838 -0.672", "H -1.759 0.521 1.744", "H 1.406 -0.667 1.578", "H 1.937 1.473 -1.443", "H 1.424 2.909 0.540", "H -0.359 2.405 -1.136", "H -1.830 -1.343 -1.421", "H -0.950 -3.135 0.079", "H 0.502 -2.183 -1.724"], "the reactants' complex": ["Ge -1.870 2.156 0.637", "Si -1.791 -0.104 -0.155", "Ge -0.731 -0.178 -2.304", "O -1.022 -1.101 0.940", "O 0.881 -2.867 0.028", "O 2.068 1.204 0.728", "O 0.524 0.145 2.685", "O 2.696 -0.984 -0.791", "H -2.897 2.963 -0.187", "H -2.284 2.225 2.123", "H -0.502 2.853 0.491", "H -3.179 -0.618 -0.311", "H 0.596 0.608 -2.314", "H -0.429 -1.625 -2.750", "H -1.661 0.459 -3.362", "H -0.466 -0.652 1.645", "H 0.516 -3.361 -0.721", "H 0.139 -2.296 0.341", "H 1.446 1.731 0.203", "H 2.292 0.426 0.155", "H 1.124 0.590 2.029", "H 0.049 0.866 3.126", "H 2.047 -1.689 -0.536", "H 2.455 -0.749 -1.700"], "saddle 1": ["Ge -1.283 0.915 -2.952", "Si -0.322 1.324 -0.487", "Ge -1.926 -0.302 0.255", "O 1.244 0.915 -1.044", "O 1.055 -2.151 1.742", "O 0.309 1.585 1.155", "O 2.682 -1.082 0.078", "O 0.492 -0.172 3.016", "H -0.464 1.476 -4.182", "H -1.665 -0.510 -3.508", "H -2.649 1.673 -3.156", "H -0.770 2.731 -0.688", "H -3.279 -0.096 -0.469", "H -2.242 -0.361 1.775", "H -1.448 -1.724 -0.141", "H 1.294 0.770 -2.001", "H 0.265 -2.453 1.260", "H 2.978 -1.653 -0.649", "H 0.400 0.554 2.297", "H 1.081 2.171 1.207", "H 1.707 -1.788 1.035", "H 2.178 -0.340 -0.352", "H -0.384 -0.256 3.428", "H 0.748 -1.227 2.380"], "intermediate 1": ["Ge -1.837 -0.055 0.766", "Si -0.499 1.249 -0.748", "Ge -0.015 2.927 1.209", "O -0.736 0.212 -2.178", "O 1.181 0.882 -0.870", "O -0.114 -2.355 -2.133", "O 1.881 -1.605 -0.771", "O 1.430 -2.215 1.699", "H -0.973 -0.611 1.932", "H -2.564 -1.286 0.157", "H -2.927 0.803 1.459", "H -1.143 2.430 -1.402", "H 1.019 4.084 0.939", "H 0.423 2.472 2.650", "H -1.313 3.755 1.527", "H -1.623 0.328 -2.552", "H 1.678 -0.604 -0.828", "H 1.729 1.355 -0.226", "H -0.769 -2.836 -1.604", "H -0.449 -1.407 -2.183", "H 1.104 -2.039 -1.311", "H 1.744 -1.861 0.208", "H 2.130 -1.919 2.305", "H 0.642 -1.702 1.955"], "saddle 2": ["Ge -1.775 -0.064 0.794", "Si -0.491 1.276 -0.737", "Ge -0.039 2.993 1.163", "O -0.740 0.204 -2.174", "O 1.182 0.938 -0.898", "O -0.039 -2.218 -2.097", "O 1.893 -1.656 -0.767", "O 1.352 -2.382 1.747", "H -0.902 -0.519 1.997", "H -2.409 -1.358 0.215", "H -2.934 0.746 1.430", "H -1.196 2.405 -1.420", "H 0.895 4.211 0.813", "H 0.521 2.578 2.572", "H -1.368 3.730 1.555", "H -1.632 0.304 -2.539", "H 1.747 -0.669 -0.786", "H 1.736 1.421 -0.268", "H -0.687 -2.728 -1.582", "H -0.408 -1.242 -2.163", "H 0.925 -2.046 -1.428", "H 1.740 -1.932 0.183", "H 2.042 -2.151 2.389", "H 0.585 -1.841 2.003"], "the products' complex": ["Ge -1.251 1.463 1.588", "Si -1.782 0.048 -0.272", "Ge -1.217 1.126 -2.334", "O 0.247 -2.049 2.049", "O 1.118 -1.793 -1.916", "O 2.215 -0.181 1.941", "O -0.980 -1.411 -0.195", "O 2.401 0.332 -0.739", "H 0.181 2.024 1.482", "H -1.375 0.717 2.934", "H -2.227 2.660 1.615", "H -3.251 -0.206 -0.262", "H -1.205 0.127 -3.511", "H -2.248 2.231 -2.653", "H 0.174 1.790 -2.260", "H -0.302 -1.860 2.826", "H 1.969 -0.420 -1.217", "H -0.560 -1.676 0.678", "H 1.853 0.626 2.339", "H 0.973 -1.370 2.072", "H 0.813 -1.584 -2.813", "H 0.309 -1.728 -1.353", "H 1.864 1.105 -0.973", "H 2.282 0.030 0.974"]}, "run_times": ["search by a learned potential (OrbMol-v2) plus a model of solvation (24 atoms): 452 s on 32 vCPUs (AMD EPYC).", "convergence of saddles, with the descents to their ends, by B3LYP-D4 in C-PCM water, in PySCF, 7 runs (24 atoms): 435 to 1,585 s each on 8 vCPUs (AMD EPYC, Intel Xeon).", "relaxation of the lowest candidates by B3LYP-D4 in C-PCM water, in PySCF, 4 runs (24 atoms): 47 to 525 s each on 8 vCPUs (AMD EPYC, Intel Xeon).", "vibrations by B3LYP-D4 in C-PCM water, in PySCF, 5 runs (24 atoms): 677 to 941 s each on 16 vCPUs (AMD EPYC, Intel Xeon).", "def2-TZVPD single points in PySCF, in four functionals in SMD water, and in ωB97M-V also in C-PCM and a vacuum, 14 runs (3 to 24 atoms): 18 to 1,500 s each on 4 vCPUs (AMD EPYC, Intel Xeon).", "search by a learned potential (OrbMol-v2) plus a model of solvation, 2 runs (12 atoms): 19 to 287 s each on 16 vCPUs (AMD EPYC).", "relaxation of the lowest candidates by B3LYP-D4 in C-PCM water, in PySCF, 3 runs (3 to 12 atoms): 17 to 133 s each on 4 vCPUs (AMD EPYC).", "vibrations by B3LYP-D4 in C-PCM water, in PySCF, 3 runs (3 to 12 atoms): 7 to 295 s each on 4 vCPUs (AMD EPYC, Intel Xeon).", "search by a learned potential (OrbMol-v2) plus a model of solvation (3 atoms): 10 s on 4 vCPUs (AMD EPYC)."]}